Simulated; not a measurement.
{"formula": "CaIrAl2", "space_group": "Pnma", "property": "Bader charges", "method": {"name": "r²SCAN, with Bader's analysis of the density", "program": "our DFT code", "known_error": "In our tests on over 100 crystals, our DFT code's and VASP's mean charges of an element differed by 0.01 e in the median, and by about 0.3 e at most, in perchlorates, where our DFT code's match a calculation with all the electrons."}, "notes": ["A Bader charge is not an oxidation state: in a salt it's usually smaller, and in an alloy it also counts how the atoms share the space.", "Our own script averages the atoms' charges, and gives any maximum of the density on a bond between two like atoms of a non-metal or metalloid to those atoms.", "Electrons between the atoms, as in an electride, count as an atom's unless the density has a maximum there.", "The values leave out spin–orbit coupling."], "caution": "The crystal's structure or ground state is in some doubt; see the notes after the results.", "structure": {"cell": {"a": 7.592, "b": 6.881, "c": 5.815}, "sites": [["Ca", "4c", 0.0375, 0.25, 0.1047], ["Ir", "4c", 0.3657, 0.25, 0.8555], ["Al", "8d", 0.1555, 0.0562, 0.596]], "relaxed_in": "r²SCAN", "starting_structure": "a guess, made by putting other elements into another crystal's structure, and relaxing or resizing it with learned potentials"}, "values": {"mean_charges_e": {"Ca": 1.35, "Ir": -4.39, "Al": 1.52}, "mean_basin_volumes_Å3": {"Ca": 13.5, "Ir": 41.5, "Al": 10.5}}, "ground_state": {"method": "r²SCAN", "program": "our DFT code", "energy_above_hull_meV_per_atom": 0, "magnetic_order": "none"}, "notes_on_the_results": {"notes": ["The remaining notes are on the crystal's structure and ground state.", "Learned potentials relaxed some other structures of this formula and put them higher, and DFT didn't calculate them, so one may still be lower."]}, "run_times": {"this_property": ["Our DFT code, r²SCAN single point with Bader charges (16 atoms, 300 k-points): 14 s on 16 vCPUs (AMD EPYC)."]}}